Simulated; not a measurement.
{"formula": "Nb5GaP2", "space_group": "I4/mcm", "property": "orbital make-up of the electronic states", "method": {"name": "r²SCAN, with Löwdin's projections of the states", "program": "our DFT code", "known_error": "In our tests on 61 crystals, our DFT code and VASP agreed within 0.05 eV on a centre and 1 point on a share nine times in ten, but another choice of orbitals often changes a share by 10 to 60% of itself, and typically moves a centre by 0.1 eV, or by 0.3 for an early metal's d and 0.7 for a metal's p."}, "notes": ["Our DFT code projects the states on free atoms' orbitals, made orthogonal by Löwdin's method, and our own script averages over energy, so counts and shares are approximate.", "A shell's centre is the mean energy of the middle 80% of its filled states, over all its element's atoms, and its marks are the means around their 10% and 90% points. Its count includes its share of the bonds, so a formally empty shell has one too.", "Energies are from the Fermi level, and states are counted down to −17 eV. A shell may have gaps between its marks, so its centre is a mean and needn't be a level. Weight in a distant band can pull a mark far out, and the centre too.", "Densities of states are of both spins, and are converged to about 5%, except beside narrow peaks and in dips. Those at the Fermi level are averaged over about 0.1 eV, so beside a steep edge they take in its tail.", "The rest of the states lies in shells that aren't named, such as most elements' outer s, or in no orbital, as between the atoms. Most metals' empty p shells aren't projected on, so their neighbours' counts and shares take in part of that weight."], "values": {"filled_shells": {"Nb 4d": {"electrons_per_atom": 4.3, "centre_eV": -2.76, "lower_mark_eV": -6.8, "upper_mark_eV": -0.8}, "Ga 4s": {"electrons_per_atom": 1.1, "centre_eV": -7.38, "lower_mark_eV": -8.1, "upper_mark_eV": -4.7}, "Ga 4p": {"electrons_per_atom": 2.4, "centre_eV": -2.77, "lower_mark_eV": -5.0, "upper_mark_eV": -1.4}, "P 3p": {"electrons_per_atom": 3.4, "centre_eV": -5.31, "lower_mark_eV": -7.2, "upper_mark_eV": -2.6}}, "states_at_the_fermi_level_per_eV_per_atom": 0.49, "mean_states_per_eV_per_atom_in_ranges_from_the_fermi_level": {"−1.5 to 0 eV": 0.5, "−0.3 to 0 eV": 0.41, "0 to 0.3 eV": 0.52, "0 to 1.5 eV": 0.71}, "shares_at_the_fermi_level_percent": {"Nb 4d": 87, "P 3p": 5, "Ga 4p": 3, "the rest": 5}, "states_at_the_fermi_level_per_eV_per_atom_of_its_element": {"Nb 4d": 0.69, "Ga 4s": 0.006, "Ga 4p": 0.099, "P 3p": 0.1}}, "structure": {"cell": {"a": 6.615, "c": 11.676}, "sites": [["Nb", "4c", 0, 0, 0], ["Nb", "16l", 0.1583, 0.6583, 0.144], ["Ga", "4a", 0, 0, 0.25], ["P", "8h", 0.3616, 0.8616, 0]], "relaxed_in": "r²SCAN", "starting_structure": "a guess, made by putting other elements into another crystal's structure, and relaxing or resizing it with learned potentials"}, "ground_state": {"method": "r²SCAN", "program": "our DFT code", "energy_above_hull_meV_per_atom": 0, "magnetic_order": "none"}, "notes_on_the_results": {"notes": ["Within 1.5 eV of the Fermi level the density of states, per eV and atom and averaged over about 0.1 eV, is highest (1.02) at the upper end of that range. Within 1.5 eV of the Fermi level it is lowest (0.30) at −0.65 eV."]}, "run_times": {"this_property": ["Our DFT code, r²SCAN single point with density of states (16 atoms, 6×6×6 k-mesh, 12×12×12 k-mesh for the density of states): 35 s on 16 vCPUs (AMD EPYC)."]}}